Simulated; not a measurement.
{"formula": "Fr2LiSbBr6", "space_group": "Fm-3m", "property": "band gap", "method": {"name": "HSE06, without phonons or spin–orbit coupling, but for the values that name the coupling", "program": "dft", "known_error": "In our tests on 31 oxides and halides of Zn, Cd, Ga, In, Ge, Sn or Sb, HSE06's gap was nearly always narrower than the measured one, by 0.55 eV on average."}, "notes": ["The change that spin–orbit coupling makes to the gap is from HSE06 made self-consistent with it.", "The remaining notes are on the crystal's structure and ground state.", "Nearly all the compounds of Fr from which the hull is built are copies of like elements' compounds, so a missing competing phase is likelier than usual."], "values": {"band_gap_eV": 3.0, "gap_type": "indirect", "valence_top_at": "X", "conduction_bottom_at": "L", "least_direct_gap_eV": 3.46, "least_direct_gap_at": "L", "band_gap_with_spin_orbit_eV": 2.92, "least_direct_gap_with_spin_orbit_eV": 3.36}, "structure": {"cell": {"a": 11.047}, "sites": [["Fr", "8c", 0.25, 0.25, 0.25], ["Li", "4a", 0, 0, 0], ["Sb", "4b", 0.5, 0.5, 0.5], ["Br", "24e", 0.2471, 0, 0]], "relaxed_in": "r²SCAN+rVV10", "starting_structure": "a guess, made by putting other elements into another crystal's structure, with its cell estimated from like compounds, by learned potentials and a fit to DFT's volumes"}, "ground_state": {"method": "r²SCAN+rVV10", "program": "dft", "energy_above_hull_meV_per_atom": 8, "band_gap_eV": 2.61, "band_gap_with_spin_orbit_eV": 2.53, "magnetic_order": "none"}, "run_times": {"this_property": ["HSE06 single point with band energies, 3 runs (10 atoms): from 10 s (3×3×3 k-mesh, bands at 3 k-points) to 18 s (3×3×3 k-mesh, bands at 1 k-point) on 16 vCPUs (Intel Xeon), summing to 41 s.", "HSE06+SOC single point with band energies (10 atoms, 16 k-points, bands at 1 k-point): 3.0 min on 32 vCPUs (Intel Xeon).", "Together these used 1.8 vCPU-hours."]}}